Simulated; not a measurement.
{"material": "I-42m Cu₂ZnGeS₄(110) on C2/c Lu₂SiO₅(20-1)", "family": "junctions of semiconductors and insulators", "design": {"substrate": "Lu2SiO5", "film": "Cu2ZnGeS4", "fit": 1}, "method": "One abrupt interface between two stoichiometric slabs in vacuum, at 0 K, with the film strained to the substrate. Indices are on the axes of each space group's standard setting. Each crystal was relaxed beforehand in r²SCAN+rVV10 in VASP. The learned potential PET-MAD ranked its faces and endings, and with D3 chose the arrangement, and but for magnetic metals and some other magnets set the film's thinning and inner displacements and each slab's far face, which DFT holds as they are. r²SCAN+rVV10 in our DFT code (PAW, 480 eV, dipole correction) relaxed up to 6 Å on each side of the interface, and the same atoms of each slab alone, for up to three pairs of endings. The values are those of the pair with the highest work of separation less the cost of its two cuts, which is the potential's less what the bare slabs gain in DFT. Band edges are those of the unstrained bulk crystals in HSE06, plus any spin–orbit shift from r²SCAN in VASP, lined up by the atoms' potentials in each slab's middle, and followed to the interface along any field there.", "check_against_measurements": {"summary": "The valence offsets were compared with published measurements on 103 pairs, whatever face was measured, and the conduction offsets on 40, many of them derived from measured gaps. They were 0.91 and 0.93 eV off (root mean square). Half of the valence offsets were within 0.38 eV, but 19 missed by over 1 eV, and the worst by 3.9 eV. Sorted afterwards, those with a face that is said to be made neutral by a partly filled plane, or with a warning of a field, did no better than predicting no change, and those with a gap of over 6 eV were about 1.2 eV off. The work and the dipole are unchecked. About a fifth of the library was added after this comparison: most of its magnets, ordered alloys and semimetals, every crystal of over 24 atoms, and those with Pr, Nd or a noble gas.", "properties": {"valence offset": {"bar": "missed, with a mean error in a change of 0.92 eV, against a bar of 0.35 and 1.76 for predicting no change", "least_change_taken_as_resolved": "0.95 eV"}, "conduction offset": {"bar": "missed, with a mean error in a change of 0.70 eV, against a bar of 0.35 and 1.42 for predicting no change", "least_change_taken_as_resolved": "0.95 eV"}}}, "known_limit": "Where our DFT code holds a lanthanide's 4f shell in the core, it uses pslibrary's PAW files with an added f projector. That projector was set by agreement with VASP, so a repeat in VASP isn't wholly independent. Our DFT code often warns that a k-mesh, which is shifted off Γ, lacks the crystal's symmetry. For 107 bulk crystals with that warning, the HSE06 gaps were within 0.1 eV of VASP's. Its effect on the slabs is untested.", "warnings": ["The 4f electrons of Lu are held in the core, as for a trivalent atom, by pslibrary's PAW files with an added f projector that was set by agreement with VASP.", "Only those faces of Lu₂SiO₅ that have small cells were tried, so it may have one of lower energy.", "Nothing tests how far the two crystals would react in time, or whether this interface could be grown. Other faces, endings or oxygen contents can give very different values."], "caution": "Some of these results are doubtful; see the notes after them.", "substrate": {"formula": "Lu2SiO5", "space_group": "C2/c", "lattice_lengths_A": [14.141, 6.564, 10.09], "face": "(20-1)", "cells_in_the_ending": 1, "outer_planes_before_relaxing": "O, LuO at 1.1 Å, LuSiO at 1.4 Å, O₂ at 1.6 Å", "on_the_relaxed_bare_face": "each element's outermost atom lies at a depth of 0.0 Å for O, 1.0 Å for Lu and 1.1 Å for Si", "hse06_gap_eV": 6.52, "r2scan_rvv10_gap_without_spin_orbit_coupling_eV": 5.37, "spin_orbit_coupling_included": true, "bare_ionisation_energy_eV": 7.61, "bare_electron_affinity_eV": 1.09}, "film": {"formula": "Cu2ZnGeS4", "space_group": "I-42m", "lattice_lengths_A": [5.262, 5.262, 10.58], "face": "(110)", "cells_in_the_ending": 1, "outer_planes_before_relaxing": "CuS, ZnGeS₂ at 1.9 Å (the cut goes through a plane of Cu₂S₂, and leaves it partly filled, with CuS)", "on_the_relaxed_bare_face": "each element's outermost atom lies at a depth of 0.0 Å for S, 0.7 Å for Cu, 1.9 Å for Ge and 2.6 Å for Zn", "note": "The lattice lengths are the unstrained crystal's, and the bare levels the strained film's.", "hse06_gap_eV": 1.66, "r2scan_rvv10_gap_without_spin_orbit_coupling_eV": 0.8, "spin_orbit_coupling_included": true, "bare_ionisation_energy_eV": 6.17, "bare_electron_affinity_eV": 4.51}, "fit": "3 cells of Cu₂ZnGeS₄(110) on 2 of Lu₂SiO₅(20-1), with [1-11] along [010], in 114.4 Å² and 336 atoms; the film is strained by +1.5% and −4.5% in the plane and +1.2% along its normal", "values": {"valence_offset_eV": 2.49, "conduction_offset_eV": -2.36, "work_of_separation_J_per_m2": 0.78, "shortest_distance_across_A": 1.86, "interface_dipole_eV": 1.06, "alignment": "straddling (type I), with the lower conduction edge in Cu₂ZnGeS₄ and the higher valence edge in Cu₂ZnGeS₄"}, "standard_errors": {}, "definitions": {"valence_offset_eV": "The film's valence edge less the substrate's.", "conduction_offset_eV": "The film's conduction edge less the substrate's.", "work_of_separation_J_per_m2": "The energy to part the interface into two relaxed slabs, with the film still strained.", "shortest_distance_across_A": "The shortest distance between an atom of the substrate and one of the film.", "interface_dipole_eV": "How far joining raises the film's levels against the substrate's, from where a common vacuum level puts them."}, "search": ["the learned potential PET-MAD, with D3's dispersion, relaxed 32 placings, and has a work of separation of 0.80 J/m² for this one", "Lu₂SiO₅ ends, before relaxing and in one cell of its face, in O, LuO at 1.1 Å, LuSiO at 1.4 Å, O₂ at 1.6 Å", "Cu₂ZnGeS₄ ends, before relaxing and in one cell of its face, in CuS, ZnGeS₂ at 1.9 Å (the cut goes through a plane of Cu₂S₂, and leaves it partly filled, with CuS)"], "other_endings": [], "bonding": "shortest distance across 1.86 Å (Cu–O, the film's atom first); contacts within 1.17 times their covalent radii and 0.7 Å of both atoms' shortest: Cu–O 2.6 per nm² at 1.86–1.96 Å, Zn–O 0.9 per nm² at 1.98 Å, S–Lu 4.4 per nm² at 2.64–3.21 Å", "structure": {"cell_A": [[6.564, 0.0, 0.0], [0.0, 17.434, 0.0], [0.0, 0.0, 57.6]], "symbols": "O O Lu O Si Lu O O O O Lu Si O Lu O O O O Lu O Si Lu O O O O Lu Si O Lu O O O O Lu O Si Lu O O O O Lu Si O Lu O O O O Lu O Si Lu O O O O Lu Si O Lu O O O O Lu O Si Lu O O O O Lu Si O Lu O O O O Lu O Si Lu O O O O Lu Si O Lu O O O O Lu O Si Lu O O O O Lu Si O Lu O O O O Lu O Si Lu O O O O Lu Si O Lu O O O O Lu O Si Lu O O O O Lu Si O Lu O O O O Lu O Si Lu O O O O Lu Si O Lu O O O O Lu O Si Lu O O O O Lu Si O Lu O O O O Lu O Si Lu O O O O Lu Si O Lu O O Cu S Zn Ge S S S Cu Cu S Zn Ge S S S Cu Cu S Zn Ge S S S Cu Cu S Zn Ge S S S Cu Cu S Zn Ge S S S Cu Cu S Zn Ge S S S Cu Cu S Zn Ge S S S Cu Cu S Zn Ge S S S Cu Cu S Zn Ge S S S Cu Cu S Zn Ge S S S Cu Cu S Zn Ge S S S Cu Cu S Zn Ge S S S Cu Cu S Zn Ge S S S Cu Cu S Zn Ge S S S Cu Cu S Zn Ge S S S Cu Cu S Zn Ge S S S Cu Cu S Zn Ge S S S Cu Cu S Zn Ge S S S Cu", "substrate_atoms": 192, "positions_from_the_learned_potential_A": [[3.0, 0.6, 6.86], [0.32, 5.48, 7.42], [4.84, 4.91, 7.82], [4.79, 7.11, 7.84], [2.69, 1.71, 7.96], [0.31, 7.59, 8.04], [3.69, 3.02, 7.78], [2.41, 8.33, 8.31], [3.31, 0.99, 9.35], [3.08, 5.72, 8.87], [5.48, 1.73, 8.87], [3.55, 7.3, 8.86], [1.18, 2.22, 8.38], [1.33, 4.48, 8.98], [5.77, 3.9, 9.39], [0.72, 6.45, 9.99], [4.11, 7.8, 10.29], [5.95, 1.6, 10.88], [1.68, 1.03, 11.07], [1.41, 3.58, 11.21], [0.56, 6.83, 11.54], [5.78, 3.77, 11.54], [6.5, 8.3, 11.8], [3.78, 4.67, 11.67], [6.13, 5.78, 12.29], [3.25, 2.14, 12.2], [4.1, 6.75, 12.27], [2.67, 3.66, 12.27], [1.92, 6.9, 12.47], [4.96, 0.75, 12.61], [0.64, 0.2, 12.83], [5.58, 2.74, 13.44], [2.3, 4.1, 13.78], [3.93, 6.64, 14.39], [1.68, 6.09, 14.6], [1.92, 8.66, 14.75], [5.96, 3.18, 14.94], [0.82, 0.08, 14.95], [6.53, 4.7, 15.07], [2.81, 1.01, 15.09], [0.47, 2.16, 15.6], [0.04, 7.19, 15.61], [2.46, 3.09, 15.74], [0.61, 8.71, 15.74], [4.65, 3.23, 15.93], [4.88, 5.8, 16.08], [2.64, 5.25, 16.3], [4.26, 7.79, 16.9], [4.26, 0.43, 17.25], [2.64, 2.98, 17.85], [4.88, 2.42, 18.07], [4.65, 4.99, 18.22], [3.89, 8.23, 18.41], [2.46, 5.13, 18.41], [0.04, 1.03, 18.54], [0.47, 6.07, 18.55], [2.81, 7.21, 19.06], [6.53, 3.53, 19.08], [0.82, 8.14, 19.2], [5.96, 5.04, 19.21], [5.2, 8.29, 19.4], [1.68, 2.14, 19.55], [3.93, 1.58, 19.76], [2.3, 4.13, 20.37], [5.58, 5.48, 20.71], [0.64, 8.03, 21.32], [4.96, 7.47, 21.53], [1.92, 1.32, 21.68], [2.69, 4.59, 21.87], [4.11, 1.5, 21.87], [3.24, 6.1, 21.95], [6.15, 2.36, 22.01], [3.79, 3.58, 22.51], [3.19, 8.66, 22.36], [5.8, 4.44, 22.68], [0.65, 1.37, 22.75], [1.43, 4.64, 22.93], [1.64, 7.19, 23.07], [5.92, 6.57, 23.24], [4.41, 0.57, 23.79], [0.93, 1.89, 24.26], [5.88, 4.34, 24.89], [1.6, 3.91, 25.12], [1.23, 6.33, 25.36], [3.89, 1.02, 25.25], [5.58, 6.51, 25.31], [3.31, 2.54, 25.41], [3.55, 7.42, 24.91], [5.89, 8.6, 25.98], [3.34, 5.15, 26.16], [0.78, 0.86, 26.29], [2.67, 6.66, 26.08], [5.19, 1.15, 26.24], [4.97, 3.4, 26.57], [0.65, 2.96, 26.88], [2.77, 7.69, 27.32], [6.28, 9.32, 6.86], [3.61, 14.19, 7.42], [1.56, 13.63, 7.82], [1.51, 15.83, 7.84], [5.98, 10.43, 7.96], [3.59, 16.31, 8.04], [0.41, 11.74, 7.78], [5.7, 17.05, 8.31], [0.03, 9.71, 9.35], [6.36, 14.44, 8.87], [2.2, 10.45, 8.87], [0.26, 16.02, 8.86], [4.46, 10.93, 8.38], [4.61, 13.19, 8.98], [2.48, 12.62, 9.39], [4.0, 15.17, 9.99], [0.83, 16.51, 10.29], [2.67, 10.32, 10.88], [4.96, 9.74, 11.07], [4.69, 12.3, 11.21], [3.84, 15.55, 11.54], [2.49, 12.49, 11.54], [3.22, 17.02, 11.8], [0.5, 13.38, 11.67], [2.85, 14.5, 12.29], [6.53, 10.86, 12.2], [0.82, 15.47, 12.27], [5.96, 12.37, 12.27], [5.2, 15.62, 12.47], [1.68, 9.47, 12.61], [3.93, 8.91, 12.83], [2.3, 11.46, 13.44], [5.58, 12.81, 13.78], [0.64, 15.36, 14.39], [4.96, 14.8, 14.6], [5.2, 17.37, 14.75], [2.67, 11.9, 14.94], [4.1, 8.8, 14.95], [3.24, 13.42, 15.07], [6.09, 9.73, 15.09], [3.75, 10.88, 15.6], [3.32, 15.91, 15.61], [5.75, 11.81, 15.74], [3.89, 17.42, 15.74], [1.36, 11.95, 15.93], [1.6, 14.52, 16.08], [5.92, 13.97, 16.3], [0.98, 16.51, 16.9], [0.98, 9.15, 17.25], [5.92, 11.69, 17.85], [1.6, 11.14, 18.07], [1.36, 13.71, 18.22], [0.61, 16.95, 18.41], [5.75, 13.85, 18.41], [3.32, 9.75, 18.54], [3.75, 14.78, 18.55], [6.09, 15.93, 19.06], [3.24, 12.24, 19.08], [4.1, 16.86, 19.2], [2.67, 13.76, 19.21], [1.92, 17.0, 19.4], [4.96, 10.85, 19.55], [0.64, 10.3, 19.76], [5.58, 12.84, 20.37], [2.3, 14.2, 20.71], [3.93, 16.74, 21.32], [1.68, 16.19, 21.53], [5.2, 10.04, 21.68], [5.95, 13.29, 21.88], [0.85, 10.18, 21.87], [6.52, 14.81, 22.0], [2.84, 11.19, 21.93], [0.48, 12.28, 22.51], [0.15, 17.26, 22.71], [2.47, 13.21, 22.67], [3.86, 10.12, 22.61], [4.66, 13.37, 22.9], [4.9, 15.92, 23.07], [2.64, 15.4, 23.3], [0.68, 9.04, 23.73], [4.11, 10.49, 24.14], [2.63, 13.19, 24.82], [4.8, 12.5, 25.09], [4.66, 15.09, 25.37], [0.36, 9.58, 25.2], [2.4, 15.3, 25.38], [6.44, 11.11, 25.22], [0.44, 16.14, 26.16], [2.66, 0.01, 25.52], [0.11, 13.6, 26.0], [3.85, 9.46, 26.08], [5.91, 14.97, 26.44], [1.77, 9.76, 25.94], [1.64, 11.96, 26.26], [3.75, 11.52, 26.63], [5.36, 14.8, 27.96], [4.97, 12.6, 50.0], [5.49, 14.49, 50.74], [2.27, 12.25, 48.14], [6.41, 14.81, 48.81], [2.04, 14.33, 48.88], [4.28, 11.26, 48.54], [5.32, 14.23, 46.86], [3.07, 14.71, 46.9], [5.38, 12.0, 46.68], [0.92, 11.21, 46.65], [6.44, 14.83, 44.88], [2.05, 11.94, 44.88], [4.22, 11.32, 44.88], [2.11, 14.15, 44.88], [0.93, 11.26, 43.05], [5.33, 11.91, 43.01], [3.15, 14.82, 42.98], [5.31, 14.16, 42.94], [2.07, 11.93, 41.11], [6.43, 14.84, 41.11], [2.03, 14.23, 41.11], [4.29, 11.25, 41.11], [5.31, 14.17, 39.29], [3.14, 14.82, 39.24], [5.33, 11.91, 39.22], [0.93, 11.26, 39.17], [6.44, 14.83, 37.35], [2.05, 11.94, 37.34], [4.22, 11.32, 37.34], [2.11, 14.15, 37.34], [0.93, 11.26, 35.52], [5.33, 11.91, 35.47], [3.15, 14.82, 35.45], [5.31, 14.16, 35.4], [2.12, 12.02, 33.68], [6.41, 14.86, 33.52], [2.04, 14.31, 33.52], [4.32, 11.26, 33.56], [5.32, 14.18, 31.65], [3.13, 14.86, 31.54], [5.31, 11.88, 31.6], [0.95, 11.28, 31.86], [4.59, 9.32, 30.35], [2.04, 11.88, 30.0], [4.21, 11.41, 29.69], [2.0, 14.11, 29.7], [0.69, 11.05, 28.53], [1.48, 8.92, 28.17], [0.6, 0.98, 50.0], [1.12, 2.86, 50.74], [4.46, 0.63, 48.14], [2.03, 3.19, 48.81], [4.23, 2.71, 48.88], [6.47, 17.07, 48.54], [0.95, 2.61, 46.86], [5.25, 3.08, 46.9], [1.0, 0.38, 46.68], [3.11, 17.02, 46.65], [2.07, 3.21, 44.88], [4.24, 0.32, 44.88], [6.4, 17.13, 44.88], [4.29, 2.53, 44.88], [3.12, 17.07, 43.05], [0.96, 0.29, 43.01], [5.33, 3.2, 42.98], [0.93, 2.54, 42.94], [4.25, 0.31, 41.11], [2.05, 3.22, 41.11], [4.22, 2.6, 41.11], [6.48, 17.06, 41.11], [0.93, 2.54, 39.29], [5.33, 3.19, 39.24], [0.96, 0.29, 39.22], [3.12, 17.07, 39.17], [2.07, 3.21, 37.35], [4.24, 0.32, 37.34], [6.4, 17.13, 37.34], [4.29, 2.53, 37.34], [3.12, 17.07, 35.52], [0.96, 0.29, 35.47], [5.33, 3.2, 35.45], [0.93, 2.54, 35.4], [4.26, 0.31, 33.6], [2.06, 3.22, 33.62], [4.23, 2.63, 33.54], [6.49, 17.08, 33.54], [0.95, 2.52, 31.81], [5.3, 3.16, 31.6], [0.9, 0.23, 31.56], [3.12, 17.13, 31.7], [6.37, 15.01, 29.65], [4.19, 0.39, 29.84], [6.37, 17.33, 29.62], [4.37, 2.62, 29.59], [2.83, 17.2, 28.28], [3.49, 15.08, 28.46], [2.78, 6.79, 50.0], [3.31, 8.67, 50.74], [0.09, 6.44, 48.14], [4.22, 9.0, 48.81], [6.42, 8.52, 48.88], [2.09, 5.45, 48.54], [3.14, 8.42, 46.86], [0.88, 8.9, 46.9], [3.19, 6.19, 46.68], [5.29, 5.39, 46.65], [4.25, 9.02, 44.88], [6.43, 6.13, 44.88], [2.03, 5.51, 44.88], [6.48, 8.34, 44.88], [5.31, 5.45, 43.05], [3.14, 6.1, 43.01], [0.96, 9.01, 42.98], [3.12, 8.35, 42.94], [6.44, 6.12, 41.11], [4.24, 9.03, 41.11], [6.4, 8.42, 41.11], [2.11, 5.44, 41.11], [3.12, 8.35, 39.29], [0.96, 9.01, 39.24], [3.15, 6.1, 39.22], [5.31, 5.45, 39.17], [4.25, 9.02, 37.35], [6.43, 6.13, 37.34], [2.03, 5.51, 37.34], [6.48, 8.34, 37.34], [5.31, 5.45, 35.52], [3.14, 6.1, 35.47], [0.96, 9.01, 35.45], [3.12, 8.35, 35.4], [6.46, 6.12, 33.62], [4.25, 9.05, 33.63], [6.4, 8.42, 33.59], [2.12, 5.45, 33.55], [3.15, 8.3, 31.8], [0.99, 9.03, 31.74], [3.16, 5.99, 31.61], [5.34, 5.41, 31.71], [2.39, 3.39, 30.31], [6.42, 6.14, 29.92], [2.03, 5.56, 29.63], [0.01, 8.34, 29.82], [5.38, 5.61, 28.08], [1.08, 4.19, 28.21]], "relaxed_positions_A": [[3.0, 0.6, 6.86], [0.32, 5.48, 7.42], [4.84, 4.91, 7.82], [4.79, 7.11, 7.84], [2.69, 1.71, 7.96], [0.31, 7.59, 8.04], [3.69, 3.02, 7.78], [2.41, 8.33, 8.31], [3.31, 0.99, 9.35], [3.08, 5.72, 8.87], [5.48, 1.73, 8.87], [3.55, 7.3, 8.86], [1.18, 2.22, 8.38], [1.33, 4.48, 8.98], [5.77, 3.9, 9.39], [0.72, 6.45, 9.99], [4.11, 7.8, 10.29], [5.95, 1.6, 10.88], [1.68, 1.03, 11.07], [1.41, 3.58, 11.21], [0.56, 6.83, 11.54], [5.78, 3.77, 11.54], [6.5, 8.3, 11.8], [3.78, 4.67, 11.67], [6.13, 5.78, 12.29], [3.25, 2.14, 12.2], [4.1, 6.75, 12.27], [2.67, 3.66, 12.27], [1.92, 6.9, 12.47], [4.96, 0.75, 12.61], [0.64, 0.2, 12.83], [5.58, 2.74, 13.44], [2.3, 4.1, 13.78], [3.93, 6.64, 14.39], [1.68, 6.09, 14.6], [1.92, 8.66, 14.75], [5.96, 3.18, 14.94], [0.82, 0.08, 14.95], [6.53, 4.7, 15.07], [2.81, 1.01, 15.09], [0.47, 2.16, 15.6], [0.04, 7.19, 15.61], [2.46, 3.09, 15.74], [0.61, 8.71, 15.74], [4.65, 3.23, 15.93], [4.88, 5.8, 16.08], [2.64, 5.25, 16.3], [4.26, 7.79, 16.9], [4.26, 0.43, 17.25], [2.64, 2.98, 17.85], [4.88, 2.42, 18.07], [4.65, 4.99, 18.22], [3.89, 8.23, 18.41], [2.46, 5.13, 18.41], [0.04, 1.03, 18.54], [0.47, 6.07, 18.55], [2.81, 7.21, 19.06], [6.53, 3.53, 19.08], [0.82, 8.14, 19.2], [5.96, 5.04, 19.21], [5.2, 8.29, 19.4], [1.68, 2.14, 19.55], [3.93, 1.58, 19.76], [2.3, 4.13, 20.37], [5.58, 5.48, 20.71], [0.64, 8.03, 21.32], [4.96, 7.47, 21.53], [1.92, 1.32, 21.68], [2.7, 4.58, 21.87], [4.1, 1.5, 21.85], [3.24, 6.1, 21.97], [6.13, 2.36, 22.02], [3.8, 3.57, 22.49], [3.21, 8.64, 22.37], [5.79, 4.44, 22.66], [0.64, 1.37, 22.74], [1.42, 4.62, 22.92], [1.63, 7.19, 23.03], [5.94, 6.56, 23.2], [4.39, 0.55, 23.75], [0.92, 1.89, 24.25], [5.88, 4.36, 24.86], [1.59, 3.91, 25.08], [1.25, 6.35, 25.28], [3.88, 1.01, 25.21], [5.62, 6.53, 25.25], [3.3, 2.54, 25.38], [3.6, 7.38, 24.9], [5.89, 8.61, 25.94], [3.27, 5.09, 26.15], [0.77, 0.87, 26.21], [2.68, 6.63, 26.04], [5.2, 1.17, 26.18], [4.96, 3.4, 26.49], [0.63, 2.96, 26.83], [2.77, 7.7, 27.26], [6.28, 9.32, 6.86], [3.61, 14.19, 7.42], [1.56, 13.63, 7.82], [1.51, 15.83, 7.84], [5.98, 10.43, 7.96], [3.59, 16.31, 8.04], [0.41, 11.74, 7.78], [5.7, 17.05, 8.31], [0.03, 9.71, 9.35], [6.36, 14.44, 8.87], [2.2, 10.45, 8.87], [0.26, 16.02, 8.86], [4.46, 10.93, 8.38], [4.61, 13.19, 8.98], [2.48, 12.62, 9.39], [4.0, 15.17, 9.99], [0.83, 16.51, 10.29], [2.67, 10.32, 10.88], [4.96, 9.74, 11.07], [4.69, 12.3, 11.21], [3.84, 15.55, 11.54], [2.49, 12.49, 11.54], [3.22, 17.02, 11.8], [0.5, 13.38, 11.67], [2.85, 14.5, 12.29], [6.53, 10.86, 12.2], [0.82, 15.47, 12.27], [5.96, 12.37, 12.27], [5.2, 15.62, 12.47], [1.68, 9.47, 12.61], [3.93, 8.91, 12.83], [2.3, 11.46, 13.44], [5.58, 12.81, 13.78], [0.64, 15.36, 14.39], [4.96, 14.8, 14.6], [5.2, 17.37, 14.75], [2.67, 11.9, 14.94], [4.1, 8.8, 14.95], [3.24, 13.42, 15.07], [6.09, 9.73, 15.09], [3.75, 10.88, 15.6], [3.32, 15.91, 15.61], [5.75, 11.81, 15.74], [3.89, 17.42, 15.74], [1.36, 11.95, 15.93], [1.6, 14.52, 16.08], [5.92, 13.97, 16.3], [0.98, 16.51, 16.9], [0.98, 9.15, 17.25], [5.92, 11.69, 17.85], [1.6, 11.14, 18.07], [1.36, 13.71, 18.22], [0.61, 16.95, 18.41], [5.75, 13.85, 18.41], [3.32, 9.75, 18.54], [3.75, 14.78, 18.55], [6.09, 15.93, 19.06], [3.24, 12.24, 19.08], [4.1, 16.86, 19.2], [2.67, 13.76, 19.21], [1.92, 17.0, 19.4], [4.96, 10.85, 19.55], [0.64, 10.3, 19.76], [5.58, 12.84, 20.37], [2.3, 14.2, 20.71], [3.93, 16.74, 21.32], [1.68, 16.19, 21.53], [5.2, 10.04, 21.68], [5.96, 13.29, 21.88], [0.84, 10.17, 21.85], [6.52, 14.82, 22.0], [2.82, 11.18, 21.96], [0.5, 12.28, 22.49], [0.14, 17.25, 22.7], [2.48, 13.21, 22.65], [3.85, 10.1, 22.61], [4.66, 13.36, 22.89], [4.88, 15.93, 23.04], [2.65, 15.39, 23.26], [0.69, 9.04, 23.7], [4.13, 10.47, 24.15], [2.64, 13.19, 24.79], [4.79, 12.47, 25.06], [4.65, 15.12, 25.32], [0.36, 9.59, 25.17], [2.41, 15.31, 25.31], [6.45, 11.13, 25.2], [0.46, 16.14, 26.1], [2.66, -0.0, 25.5], [0.09, 13.59, 25.95], [3.84, 9.44, 26.06], [5.91, 14.98, 26.39], [1.79, 9.78, 25.89], [1.64, 11.96, 26.19], [3.73, 11.5, 26.57], [5.37, 14.84, 27.91], [4.97, 12.62, 49.98], [5.49, 14.5, 50.71], [2.27, 12.27, 48.11], [6.41, 14.83, 48.78], [2.04, 14.35, 48.86], [4.28, 11.27, 48.51], [5.32, 14.25, 46.84], [3.07, 14.72, 46.87], [5.38, 12.01, 46.66], [0.92, 11.22, 46.63], [6.44, 14.85, 44.85], [2.05, 11.95, 44.85], [4.22, 11.34, 44.85], [2.11, 14.17, 44.85], [0.93, 11.27, 43.03], [5.33, 11.93, 42.98], [3.15, 14.83, 42.96], [5.31, 14.18, 42.91], [2.06, 11.94, 41.09], [6.43, 14.86, 41.09], [2.03, 14.24, 41.09], [4.29, 11.26, 41.08], [5.31, 14.18, 39.26], [3.14, 14.83, 39.22], [5.33, 11.93, 39.19], [0.93, 11.27, 39.14], [6.44, 14.85, 37.32], [2.05, 11.95, 37.32], [4.22, 11.34, 37.32], [2.11, 14.17, 37.32], [0.93, 11.27, 35.49], [5.33, 11.93, 35.45], [3.15, 14.83, 35.42], [5.31, 14.18, 35.38], [2.12, 12.01, 33.65], [6.41, 14.86, 33.5], [2.05, 14.31, 33.49], [4.32, 11.27, 33.54], [5.31, 14.21, 31.63], [3.11, 14.89, 31.53], [5.3, 11.92, 31.59], [0.94, 11.29, 31.82], [4.54, 9.35, 30.28], [2.03, 11.9, 29.97], [4.21, 11.46, 29.66], [1.99, 14.14, 29.67], [0.72, 11.04, 28.48], [1.48, 8.87, 28.17], [0.59, 1.0, 49.98], [1.12, 2.88, 50.71], [4.46, 0.64, 48.11], [2.03, 3.21, 48.78], [4.23, 2.73, 48.86], [6.47, 17.08, 48.51], [0.95, 2.63, 46.84], [5.25, 3.1, 46.87], [1.0, 0.39, 46.66], [3.11, 17.03, 46.63], [2.06, 3.23, 44.85], [4.24, 0.33, 44.85], [6.4, 17.15, 44.85], [4.29, 2.55, 44.85], [3.12, 17.09, 43.03], [0.95, 0.3, 42.98], [5.33, 3.21, 42.96], [0.93, 2.56, 42.91], [4.25, 0.32, 41.09], [2.05, 3.24, 41.09], [4.22, 2.62, 41.09], [6.48, 17.07, 41.08], [0.93, 2.56, 39.26], [5.33, 3.21, 39.22], [0.96, 0.3, 39.19], [3.12, 17.09, 39.14], [2.06, 3.23, 37.32], [4.24, 0.33, 37.32], [6.4, 17.15, 37.32], [4.29, 2.55, 37.32], [3.12, 17.09, 35.49], [0.95, 0.3, 35.45], [5.33, 3.21, 35.42], [0.93, 2.56, 35.38], [4.27, 0.31, 33.57], [2.07, 3.23, 33.58], [4.24, 2.63, 33.52], [6.49, 17.09, 33.52], [0.94, 2.54, 31.77], [5.31, 3.18, 31.57], [0.89, 0.25, 31.55], [3.12, 17.16, 31.68], [6.37, 15.04, 29.61], [4.18, 0.41, 29.8], [6.36, 17.35, 29.6], [4.37, 2.65, 29.55], [2.8, 17.2, 28.27], [3.52, 15.07, 28.47], [2.78, 6.81, 49.98], [3.31, 8.69, 50.71], [0.09, 6.45, 48.11], [4.22, 9.02, 48.78], [6.42, 8.54, 48.86], [2.09, 5.46, 48.51], [3.14, 8.44, 46.84], [0.88, 8.91, 46.87], [3.19, 6.2, 46.66], [5.29, 5.41, 46.63], [4.25, 9.04, 44.85], [6.43, 6.14, 44.85], [2.03, 5.52, 44.85], [6.48, 8.36, 44.85], [5.31, 5.46, 43.03], [3.14, 6.12, 42.98], [0.96, 9.02, 42.96], [3.12, 8.37, 42.91], [6.44, 6.13, 41.09], [4.24, 9.05, 41.09], [6.4, 8.43, 41.09], [2.11, 5.45, 41.08], [3.12, 8.37, 39.26], [0.95, 9.02, 39.22], [3.15, 6.12, 39.19], [5.31, 5.46, 39.14], [4.25, 9.04, 37.32], [6.43, 6.14, 37.32], [2.03, 5.52, 37.32], [6.48, 8.36, 37.32], [5.31, 5.46, 35.49], [3.14, 6.12, 35.45], [0.96, 9.02, 35.42], [3.12, 8.37, 35.38], [6.45, 6.12, 33.58], [4.24, 9.05, 33.58], [6.4, 8.42, 33.56], [2.12, 5.46, 33.52], [3.13, 8.32, 31.75], [0.96, 9.04, 31.7], [3.12, 6.02, 31.56], [5.31, 5.43, 31.68], [2.35, 3.38, 30.22], [6.38, 6.16, 29.87], [1.99, 5.58, 29.6], [-0.03, 8.36, 29.77], [5.4, 5.61, 28.01], [1.1, 4.16, 28.17]], "largest_force_eV_per_A": 0.073}, "notes_on_the_results": {"warnings": ["Cu₂ZnGeS₄'s bare levels, and so the dipole, are those of its partly filled plane, and may be far from a real surface's. So may the line-up, where the crystals hardly bond.", "The joined cell has rearranged, moving an atom of Cu in Cu₂ZnGeS₄ by 2.5 Å, and another search could end elsewhere."]}, "run_times": ["structure search with the learned potential PET-MAD and D3 (336 atoms): 1,992 s on 16 vCPUs (AMD EPYC).", "r²SCAN+rVV10 potentials and edges of a bulk crystal in our DFT code (32 atoms): 26 s on 16 vCPUs (AMD EPYC).", "HSE06 band edges of a bulk crystal in our DFT code (32 atoms): 62 s on 60 vCPUs (AMD EPYC).", "r²SCAN+rVV10 potentials and edges of a bulk crystal in our DFT code (8 atoms): 7 s on 16 vCPUs (AMD EPYC).", "HSE06 band edges of a bulk crystal in our DFT code (8 atoms): 18 s on 16 vCPUs (AMD EPYC).", "r²SCAN+rVV10 relaxation of a slab in our DFT code, 2 runs (336 atoms): 10,118 to 15,321 s each on 60 vCPUs (Intel Xeon).", "r²SCAN+rVV10 single point of a slab in our DFT code (336 atoms): 4,879 s on 60 vCPUs (Intel Xeon).", "r²SCAN+rVV10 relaxation of a slab in our DFT code (192 atoms): 2,473 s on 16 vCPUs (AMD EPYC).", "r²SCAN+rVV10 single point of a slab in our DFT code (192 atoms): 725 s on 16 vCPUs (AMD EPYC).", "r²SCAN+rVV10 relaxation of a slab in our DFT code (144 atoms): 259 s on 16 vCPUs (Intel Xeon).", "r²SCAN+rVV10 single point of a slab in our DFT code (144 atoms): 196 s on 16 vCPUs (Intel Xeon)."]}